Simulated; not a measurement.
{"formula": "MgAu3In5", "space_group": "C2/c", "property": "Bader charges", "method": {"name": "r²SCAN, with Bader's analysis of the density", "program": "our DFT code", "known_error": "In our tests on over 100 crystals, our DFT code's and VASP's mean charges of an element differed by 0.01 e in the median, and by about 0.3 e at most, in perchlorates, where our DFT code's match a calculation with all the electrons."}, "notes": ["Sites are numbered by element in the order of the structure's list, and are given only where an element's atoms differ by 0.05 e or more.", "A Bader charge is not an oxidation state: in a salt it's usually smaller, and in an alloy it also counts how the atoms share the space.", "Our own script averages the atoms' charges, and gives any maximum of the density on a bond between two like atoms of a non-metal or metalloid to those atoms.", "Electrons between the atoms, as in an electride, count as an atom's unless the density has a maximum there.", "The values leave out spin–orbit coupling."], "structure": {"cell": {"a": 14.586, "b": 6.522, "c": 9.229, "beta": 108.51}, "sites": [["Mg", "4e", 0, 0.2512, 0.25], ["Au", "4a", 0, 0, 0], ["Au", "8f", 0.1648, 0.4991, 0.3322], ["In", "4e", 0, 0.7515, 0.25], ["In", "8f", 0.1651, 0.2496, 0.5801], ["In", "8f", 0.1661, 0.2502, 0.0852]], "relaxed_in": "r²SCAN", "starting_structure": "a guess, made by putting other elements into another crystal's structure, and relaxing or resizing it with learned potentials"}, "values": {"mean_charges_e": {"Mg": 1.57, "Au": -1.38, "In": 0.51}, "charges_of_unlike_sites_e": {"Au1": -1.49, "Au2": -1.33}, "mean_basin_volumes_Å3": {"Mg": 7.1, "Au": 29.3, "In": 22.6}}, "ground_state": {"method": "r²SCAN", "program": "our DFT code", "energy_above_hull_meV_per_atom": 0, "magnetic_order": "none"}, "run_times": {"this_property": ["Our DFT code, r²SCAN single point with Bader charges (18 atoms, 240 k-points): 39 s on 16 vCPUs (AMD EPYC)."]}}